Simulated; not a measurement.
{"series": "Core-level shifts of the host's atoms around a guest on a site of As next to Se on a site of As in zinc-blende GaAs", "what_changes": "the guest and the charge, and with them at times the shape or the kind of site", "about": "These values are gathered from the members' own records, and the series may have further members that aren't given here. A pair of members is compared in the methods that have both. The methods disagree on it if two put it in opposite orders, each by more than any stated margin, and it's otherwise too close to tell if one is within that margin. Signs are counted likewise. A percentage is null where the mean size is within the margin. Agreement between methods doesn't show that they're right.", "quantities": [{"quantity": "the Ga 2p shift of the defect's own Ga, or else of the one whose bonds it changes most, or if our count of bonds finds none, of the one within 5.5 Å that has the largest initial-state shift, against its own site in the perfect crystal (or, if it's on none, the mean of the sites), in eV", "methods_and_checks": ["Each is a ΔSCF shift in VASP, with a whole core hole, on r²SCAN's structure in a cell of 216 sites, and is positive for a higher binding energy. A small v is a vacancy. This method missed its lab check: r²SCAN's shifts of hosts' atoms were a mean 56% off those measured for the same bonds at surfaces, at interfaces and in films, mostly too large at charged defects and too small at neutral ones, and its shifts of guests were 89% off. That of Si–H in silicon had the wrong sign, and no metal's line was checked. With one k-point, atoms that should be alike beside a deep defect in silicon can differ in their places and shifts, and the most shifted of them is the one given. This host's narrow gap probably gives it the same error."], "members": [{"member": "C_As–Se_As(0)", "note": "The Ga is on or near a site of its own, 2.0 Å from the nearest part of the defect, and has 1 C at 2.02 Å, 2 As at 2.49 Å and 1 Se at 2.69 Å.", "r²SCAN": 0.24, "HSE06": 0.26, "PBEsol": 0.21}, {"member": "N_As–Se_As(+1)", "note": "The Ga is on or near a site of its own, 2.0 Å from the nearest part of the defect, and has 1 N at 2.03 Å, 2 As at 2.48 Å and 1 Se at 2.65 Å.", "r²SCAN": 0.85, "HSE06": 0.89, "PBEsol": 0.76}], "agreement": {"margin": 0.1, "all methods": {"on_each_member's_sign": {"agree": 2, "disagree": 0}, "on_each_pair's_order": {"agree": 1, "disagree": 0}}, "HSE06 against r²SCAN": {"on_each_member's_sign": {"agree": 2, "disagree": 0}, "on_each_pair's_order": {"agree": 1, "disagree": 0}, "mean_difference": 0.03, "mean_absolute_difference_as_percent_of_the_mean_size": 5.5, "mean_absolute_difference_in_changes_between_members_as_percent_of_their_mean_size": 3.3}, "PBEsol against r²SCAN": {"on_each_member's_sign": {"agree": 2, "disagree": 0}, "on_each_pair's_order": {"agree": 1, "disagree": 0}, "mean_difference": -0.06, "mean_absolute_difference_as_percent_of_the_mean_size": 11.0, "mean_absolute_difference_in_changes_between_members_as_percent_of_their_mean_size": 9.8}}}]}